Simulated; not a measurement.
{"series": "Adsorption of HBr on NHx-ended silicon nitride", "what_changes": "its form and face", "about": "These values are gathered from the members' own records, and the series may have further members that aren't given here. A pair of members is compared in the methods that have both. The methods disagree on it if two put it in opposite orders, each by more than any stated margin, and it's otherwise too close to tell if one is within that margin. Signs are counted likewise. A percentage is null where the mean size is within the margin. Agreement between methods doesn't show that they're right.", "quantities": [{"quantity": "adsorption energy, in eV", "methods_and_checks": ["Plane-wave PAW DFT, with one adsorbate in a periodic slab's cell. A learned potential proposed the poses, r²SCAN+rVV10 relaxed the best, and the other functionals took its lowest structure, which they relaxed again on metals and left as it was elsewhere, so another form may be lower in them. Each value is for the lowest structure found in which the adsorbate stays whole, counted from the clean slab and the free adsorbate, and is negative for binding. A member that reacted in every start, or in effect in its lowest structure, is missing. Reactions weren't searched for and no barrier was calculated, so a member with no remark on a lower product may be only metastable too. Members can also differ in their cell, as each one's coverage shows, and unlike surfaces in their slab's thickness and in how fully they're ended."], "members": [{"member": "β-Si₃N₄(0001) with 6.0 NH₂ and 6.0 NH per nm²", "note": "0.7 per nm²; no bond to the surface; the search also met a lower product of a reaction, at -1.22 eV in r²SCAN+rVV10; its class is unchecked against measurements", "r²SCAN+rVV10": -0.19, "rev-vdW-DF2": -0.17, "RPBE-D3": -0.2, "HSE06-D3": -0.23, "ωB97M-V": -0.2}, {"member": "β-Si₃N₄(10-10) with 4.5 NH₂ and 4.5 NH per nm²", "note": "0.8 per nm²; no bond to the surface; the search also met a lower product of a reaction, at -1.77 eV in r²SCAN+rVV10; its class is unchecked against measurements", "r²SCAN+rVV10": -0.27, "rev-vdW-DF2": -0.27, "RPBE-D3": -0.3, "HSE06-D3": -0.35, "ωB97M-V": -0.28}, {"member": "amorphous Si₃N₄ with 4.3 NH₂ and 4.3 NH per nm²", "note": "0.9 per nm²; no bond to the surface; counted from a metastable form of the clean slab; the search also met a lower product of a reaction, at -1.56 eV in r²SCAN+rVV10; its class is unchecked against measurements", "r²SCAN+rVV10": -0.33, "rev-vdW-DF2": -0.31, "RPBE-D3": -0.35, "HSE06-D3": -0.4, "ωB97M-V": -0.33}], "agreement": {"margin": 0.05, "all methods": {"on_each_member's_sign": {"agree": 3, "disagree": 0}, "on_each_pair's_order": {"agree": 2, "disagree": 0, "too_close_to_tell": 1}}, "rev-vdW-DF2 against r²SCAN+rVV10": {"on_each_member's_sign": {"agree": 3, "disagree": 0}, "on_each_pair's_order": {"agree": 2, "disagree": 0, "too_close_to_tell": 1}, "mean_difference": 0.0133, "mean_absolute_difference_as_percent_of_the_mean_size": 5.1, "mean_absolute_difference_in_changes_between_members_as_percent_of_their_mean_size": 14.3}, "RPBE-D3 against r²SCAN+rVV10": {"on_each_member's_sign": {"agree": 3, "disagree": 0}, "on_each_pair's_order": {"agree": 2, "disagree": 0, "too_close_to_tell": 1}, "mean_difference": -0.02, "mean_absolute_difference_as_percent_of_the_mean_size": 7.6, "mean_absolute_difference_in_changes_between_members_as_percent_of_their_mean_size": 14.3}, "HSE06-D3 against r²SCAN+rVV10": {"on_each_member's_sign": {"agree": 3, "disagree": 0}, "on_each_pair's_order": {"agree": 2, "disagree": 0, "too_close_to_tell": 1}, "mean_difference": -0.0633, "mean_absolute_difference_as_percent_of_the_mean_size": 24.1, "mean_absolute_difference_in_changes_between_members_as_percent_of_their_mean_size": 28.6}, "ωB97M-V against r²SCAN+rVV10": {"on_each_member's_sign": {"agree": 3, "disagree": 0}, "on_each_pair's_order": {"agree": 2, "disagree": 0, "too_close_to_tell": 1}, "mean_difference": -0.00667, "mean_absolute_difference_as_percent_of_the_mean_size": 2.5, "mean_absolute_difference_in_changes_between_members_as_percent_of_their_mean_size": 7.1}}}]}